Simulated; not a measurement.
{"series": "Adsorption of the methylchlorosilanes on bare bixbyite Y₂O₃(111)", "what_changes": "the number of Cl", "about": "These values are gathered from the members' own records, and the series may have further members that aren't given here. A pair of members is compared in the methods that have both. The methods disagree on it if two put it in opposite orders, each by more than any stated margin, and it's otherwise too close to tell if one is within that margin. Signs are counted likewise. A percentage is null where the mean size is within the margin. Agreement between methods doesn't show that they're right.", "quantities": [{"quantity": "adsorption energy, in eV", "methods_and_checks": ["Plane-wave PAW DFT, with one adsorbate in a periodic slab's cell. A learned potential proposed the poses, r²SCAN+rVV10 relaxed the best, and the other functionals took its lowest structure, which they relaxed again on metals and left as it was elsewhere, so another form may be lower in them. Each value is for the lowest structure found in which the adsorbate stays whole, counted from the clean slab and the free adsorbate, and is negative for binding. A member that reacted in every start, or in effect in its lowest structure, is missing. Reactions weren't searched for and no barrier was calculated, so a member with no remark on a lower product may be only metastable too. Members can also differ in their cell, as each one's coverage shows, and unlike surfaces in their slab's thickness and in how fully they're ended."], "members": [{"member": "SiMe4", "note": "0.5 per nm²; C bonded to the surface's Y at 3.02 Å; its class is unchecked against measurements", "r²SCAN+rVV10": -0.8, "rev-vdW-DF2": -0.64, "RPBE-D3": -0.76, "HSE06-D3": -0.98, "ωB97M-V": -0.84}, {"member": "SiMe3Cl", "note": "0.5 per nm²; Cl bonded to the surface's Y at 3.10 Å; the search also met a lower product of a reaction, at -3.74 eV in r²SCAN+rVV10; its class is unchecked against measurements", "r²SCAN+rVV10": -1.08, "rev-vdW-DF2": -0.96, "RPBE-D3": -0.92, "HSE06-D3": -1.22, "ωB97M-V": -1.17}, {"member": "SiCl4", "note": "0.5 per nm²; Cl bonded to the surface's Y at 3.07 Å; the search also met a lower product of a reaction, at -4.10 eV in r²SCAN+rVV10; its class is unchecked against measurements", "r²SCAN+rVV10": -0.77, "rev-vdW-DF2": -0.64, "RPBE-D3": -0.56, "HSE06-D3": -0.96, "ωB97M-V": -0.81}], "agreement": {"margin": 0.05, "all methods": {"on_each_member's_sign": {"agree": 3, "disagree": 0}, "on_each_pair's_order": {"agree": 2, "disagree": 0, "too_close_to_tell": 1}}, "rev-vdW-DF2 against r²SCAN+rVV10": {"on_each_member's_sign": {"agree": 3, "disagree": 0}, "on_each_pair's_order": {"agree": 2, "disagree": 0, "too_close_to_tell": 1}, "mean_difference": 0.137, "mean_absolute_difference_as_percent_of_the_mean_size": 15.5, "mean_absolute_difference_in_changes_between_members_as_percent_of_their_mean_size": 12.9}, "RPBE-D3 against r²SCAN+rVV10": {"on_each_member's_sign": {"agree": 3, "disagree": 0}, "on_each_pair's_order": {"agree": 2, "disagree": 0, "too_close_to_tell": 1}, "mean_difference": 0.137, "mean_absolute_difference_as_percent_of_the_mean_size": 15.5, "mean_absolute_difference_in_changes_between_members_as_percent_of_their_mean_size": 54.8}, "HSE06-D3 against r²SCAN+rVV10": {"on_each_member's_sign": {"agree": 3, "disagree": 0}, "on_each_pair's_order": {"agree": 2, "disagree": 0, "too_close_to_tell": 1}, "mean_difference": -0.17, "mean_absolute_difference_as_percent_of_the_mean_size": 19.2, "mean_absolute_difference_in_changes_between_members_as_percent_of_their_mean_size": 16.1}, "ωB97M-V against r²SCAN+rVV10": {"on_each_member's_sign": {"agree": 3, "disagree": 0}, "on_each_pair's_order": {"agree": 2, "disagree": 0, "too_close_to_tell": 1}, "mean_difference": -0.0567, "mean_absolute_difference_as_percent_of_the_mean_size": 6.4, "mean_absolute_difference_in_changes_between_members_as_percent_of_their_mean_size": 16.1}}}]}